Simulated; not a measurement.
{"formula": "(S8)3(PBr3)", "space_group": "R3m", "property": "Bader charges", "method": {"name": "r²SCAN+rVV10, with Bader's analysis of the density", "program": "our DFT code", "known_error": "In our tests on over 100 crystals, our DFT code's and VASP's mean charges of an element differed by 0.01 e in the median, and by about 0.3 e at most, in perchlorates, where our DFT code's match a calculation with all the electrons."}, "notes": ["A Bader charge is not an oxidation state: in a salt it's usually smaller, and in an alloy it also counts how the atoms share the space.", "Our own script averages the atoms' charges, and gives any maximum of the density on a bond between two like atoms of a non-metal or metalloid to those atoms.", "The remaining notes are on the crystal's structure and ground state.", "In a crystal of molecules, the gap in r²SCAN+rVV10 was typically 35 to 45% narrower than by G₀W₀ in our tests."], "values": {"mean_charges_e": {"P": 0.92, "S": 0.0, "Br": -0.31}, "mean_basin_volumes_Å3": {"P": 19.5, "S": 25.2, "Br": 37.3}}, "structure": {"cell": {"a": 24.364, "c": 4.312}, "sites": [["P", "3a", 0, 0, 0.0344], ["S", "9b", 0.0908, 0.9092, 0.1921], ["S", "9b", 0.203, 0.797, 0.2757], ["S", "18c", 0.0368, 0.2106, 0.4315], ["S", "18c", 0.0393, 0.423, 0.9053], ["S", "18c", 0.1169, 0.3687, 0.4955], ["Br", "9b", 0.2857, 0.7143, 0.4671]], "relaxed_in": "r²SCAN+rVV10", "starting_structure": "a guess, made by putting other elements into another crystal's structure, and relaxing or resizing it with learned potentials"}, "ground_state": {"method": "r²SCAN+rVV10", "program": "our DFT code", "energy_above_hull_meV_per_atom": 8, "magnetic_order": "none"}, "run_times": {"this_property": ["Our DFT code, r²SCAN+rVV10 single point with Bader charges (28 atoms, 64 k-points): 34 s on 16 vCPUs (Intel Xeon)."]}}